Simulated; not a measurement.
{"title": "Diffusion of Sn through Ti₂N, as an interstitial", "series": ["Guests in Ti₂N, between the sites", "Sn in conducting nitrides, between the sites"], "method": "Plane-wave PAW DFT in our DFT code, in a neutral periodic cell of the ideal crystal, of fixed size, at 0 K, with no zero-point energy or spin–orbit coupling. The learned potential PET-MAD-S 1.6 proposed starting structures, and gives none of the values. r²SCAN relaxed them with quicker settings: a 2×2×2 k-mesh, a smearing of 0.2 eV, coarser grids, larger cores for a host's late metals, and plane waves that fade out around 390 eV. r²SCAN's energies are single points at those structures, on a 6×6×6 mesh (interpolated from a coarser one) with that cutoff at 510 eV and a search for lower electronic and magnetic states, and are extrapolated from a smearing of 0.1 eV to none. PBEsol, RPBE and optB86b-vdW gave single points on the coarse mesh, with spin only where r²SCAN has moments and with those structures stretched to each one's own lattice, and take r²SCAN's correction for the mesh.", "search": "The potential found 25 forms and tried 99 paths between them. r²SCAN then made 24 relaxations, screened the saddles that could matter by single points, and made 8 climbing-image elastic bands, from bent starts. No saddle's vibrations were calculated. The search lets the guest push out a host atom that stays near, but adds no other defect to the ideal crystal. This is diffusion through the perfect lattice, while in a real film grain boundaries are often much faster.", "definitions": "The migration barrier is the highest saddle of the lowest path found on which the guest can travel without end, over the defect's lowest form. The highest saddle over the guest's own element is the solution energy plus the barrier. The guest comes from white (β) Sn. A relaxation volume is by how much the defect would swell the crystal at a fixed shape (which the bulk modulus also assumes), and directions are on the conventional cell's three axes.", "known_errors": "Interstitials' barriers in compounds haven't been checked against measurements. In tests, a final mesh 1.6 times as dense moved 9 barriers by 0.01 eV on average (0.4% of their size, and 0.03 eV at most), and 21 vacancies' formation energies by 0.03 eV on average (1.4% of their size, and 0.13 eV at most). Cells of twice the size moved 14 barriers by 0.09 eV on average (3.0% of their size, and 0.39 eV at most), and 12 vacancies' formation energies by 0.07 eV on average (2.3% of their size, and 0.29 eV at most). VASP in our DFT code's place moved 7 barriers by 0.01 eV on average (0.3% of their size, and 0.02 eV at most), and 4 vacancies' formation energies by 0.01 eV on average (0.3% of their size, and 0.02 eV at most). The search can miss a lower path or form. Of 53 routes that a test searched again, twice as hard and with other potentials, 4 ended with a saddle or a resting form over 0.1 eV lower, and 2 with one that much higher, by up to 23% of the barrier. ", "host": {"name": "Ti₂N", "structure": "anti-rutile", "space_group": "P4_2/mnm (136)", "r²SCAN lattice constants, Å": [4.935, 4.935, 3.023], "r²SCAN bulk modulus, GPa": 217, "supercell": "96 sites, at least 11.57 Å from their images", "formation energy, eV per atom": {"r²SCAN": -1.47, "PBEsol": -1.47, "RPBE": -1.18, "optB86b-vdW": -1.45}, "r²SCAN chemical potentials, in eV from the pure elements'": {"Ti-rich": {"Ti": 0.0, "N": -4.4}, "N-rich": {"Ti": -2.2, "N": 0.0}}}, "values": {"migration barrier, eV": {"r²SCAN": 0.75, "PBEsol": 0.63, "RPBE": 0.65, "optB86b-vdW": 0.68}, "solution energy, eV": {"r²SCAN": 6.29, "PBEsol": 6.1, "RPBE": 6.12, "optB86b-vdW": 5.9}, "highest saddle over the guest's own element, eV": {"r²SCAN": 7.04, "PBEsol": 6.73, "RPBE": 6.77, "optB86b-vdW": 6.58}, "directions": "That barrier is for travel along [0 0 1] or any equivalent.", "migration barrier in all three dimensions, eV": {"r²SCAN": 2.21, "PBEsol": 2.3, "RPBE": 2.0, "optB86b-vdW": 2.25}, "agreement": "r²SCAN, PBEsol, RPBE and optB86b-vdW put the migration barrier from 0.63 to 0.75 eV, a spread of 16% of r²SCAN's value."}, "rates": {"about": "Each is log₁₀ of a rate in s⁻¹, as ν exp(−E/kT) with that functional's energy. ν is 2.7 THz, the frequency in a sine-shaped well of the limiting hop's r²SCAN height, length and mass. That leaves out the entropy and the number of equivalent hops, which can add two or more decades, and an error of 0.1 eV is 0.75 decades at 400 °C.", "one interstitial's passages over the highest saddle": {"100 °C": {"r²SCAN": 2.3, "PBEsol": 4.0, "RPBE": 3.6, "optB86b-vdW": 3.3}, "400 °C": {"r²SCAN": 6.8, "PBEsol": 7.7, "RPBE": 7.5, "optB86b-vdW": 7.4}, "800 °C": {"r²SCAN": 8.9, "PBEsol": 9.5, "RPBE": 9.4, "optB86b-vdW": 9.2}}}, "the lowest form, in r²SCAN": {"form": "The guest lies off the sites, 1.62 Å from the nearest. Empty or shared sites: Ti (1.6 Å from the guest), Ti (1.7 Å from the guest), N (2.1 Å from the guest). An atom of Ti (2.4 Å from the guest) lies off the sites, 2.02 Å from an atom of N. An atom of Ti (2.5 Å from the guest) lies off the sites, 2.03 Å from an atom of N. An atom of N (3.3 Å from the guest) lies off the sites, 1.96 Å from an atom of Ti.", "guest's nearest atoms' distances, Å": {"Ti": [2.38, 2.45, 2.5, 2.57, 2.65, 2.83, 2.93], "N": [2.8, 2.9, 3.02]}, "guest's moment, μB": 0.0, "relaxation volume, Å³": 21.3, "atoms around the guest (x y z from it, Å)": "Ti -0.91 2.08 0.70; Ti -1.37 -1.67 -1.16; Ti 1.65 -1.79 0.58; Ti 2.10 1.13 -0.96; Ti -1.13 -1.27 2.04; N 0.45 2.59 -0.96; Ti -0.54 1.38 -2.41; N 0.49 -2.69 -0.96; Ti 1.89 0.97 2.02; N 2.97 -0.05 0.55; Ti 1.38 -1.49 -2.42; N -2.05 -0.11 -2.49; Ti -2.98 0.94 -0.95; N -2.05 -2.50 0.57; N 0.46 2.52 2.12; N 0.48 -2.60 2.06"}, "the highest saddle, in r²SCAN": {"on a hop in which": "the guest moves 1.51 Å", "guest's nearest atoms' distances, Å": {"Ti": [2.36, 2.36, 2.54, 2.54, 2.54, 2.54], "N": [2.61, 2.61, 2.99, 2.99, 2.99, 2.99]}, "guest's moment, μB": 0.0, "relaxation volume, Å³": 20.7, "atoms around the guest (x y z from it, Å)": "Ti -1.35 1.94 0.00; Ti 1.35 -1.94 0.00; Ti 1.63 1.18 1.55; Ti 1.63 1.18 -1.55; Ti -1.64 -1.18 -1.55; Ti -1.64 -1.18 1.55; N 2.61 0.00 0.00; N -2.61 -0.01 0.00; N -0.03 2.57 1.52; N -0.03 2.57 -1.52; N 0.03 -2.58 1.52; N 0.03 -2.58 -1.52; Ti -0.99 1.47 2.98; Ti -0.99 1.47 -2.98; Ti 0.99 -1.47 2.99; Ti 0.99 -1.47 -2.99"}, "path": {"about": "Energies here are r²SCAN's with the quicker settings, over form A, which is the lowest with the final ones. These hops can be repeated without end, and each round advances the guest by 1.51 Å along [0 0 1] on average.", "forms": {"A": {"energy, eV": 0.0, "form": "The guest lies off the sites, 1.62 Å from the nearest. Empty or shared sites: Ti (1.6 Å from the guest), Ti (1.7 Å from the guest), N (2.1 Å from the guest). An atom of Ti (2.4 Å from the guest) lies off the sites, 2.02 Å from an atom of N. An atom of Ti (2.5 Å from the guest) lies off the sites, 2.03 Å from an atom of N. An atom of N (3.3 Å from the guest) lies off the sites, 1.96 Å from an atom of Ti."}, "B": {"energy, eV": 0.36, "form": "The guest lies off the sites, 1.93 Å from the nearest."}}, "hops": [{"from": "B", "to": "B", "in which": "the guest moves 1.51 Å", "top, eV": 0.77}]}, "run_times": ["r²SCAN relaxation of the perfect supercell, in our DFT code (96 atoms): 59 s on 16 vCPUs (AMD EPYC).", "r²SCAN single points at the full cutoff, on the fine mesh with a search for lower electronic states, and on the coarse mesh, in our DFT code, 4 runs (96 to 97 atoms): 628 to 1,086 s each on 16 vCPUs (AMD EPYC, Intel Xeon).", "single points in PBEsol, RPBE, optB86b-vdW, in our DFT code, 2 runs (96 to 97 atoms): 85 to 525 s each on 8 vCPUs (AMD EPYC, Intel Xeon).", "relaxations of a reference crystal or molecule in each functional, in our DFT code, 8 runs (2 to 6 atoms): 7 to 43 s each on 8 vCPUs (AMD EPYC).", "a search for forms and paths with the learned potential PET-MAD-S 1.6, which only proposes structures (97 atoms): 2,051 s on 8 vCPUs (Intel Xeon).", "a stretch of the search for the lowest path, which is many r²SCAN relaxations and elastic bands, in our DFT code, 2 runs (97 atoms): 937 to 3,797 s each on 16 vCPUs (AMD EPYC)."]}